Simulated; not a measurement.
{"property": "local vibrational modes of a defect", "host": "zircon, ZrSiO₄", "formula": "ZrSiO4", "defect": "P on a site of Si paired with a vacancy of Zr", "symbol": "P_Si–v_Zr", "charge": "-1", "space_group_of_the_host": "I4_1/amd", "series": ["Local modes of P on a site of Si paired with another defect, in zircon, ZrSiO₄", "Local modes of P_Si–v_Zr in zircon, ZrSiO₄, by charge", "Local modes of P_Si–v_Zr(-1) across hosts"], "method": "Every value is calculated by DFT, and not measured, in the plane-wave PAW program VASP 6.6.1, and is in the meta-GGA r²SCAN unless it's under another method's name. The cell has 96 sites, on the lattice of r²SCAN in our DFT code, with one mean-value k-point, a cutoff of 500 eV and the PAW files O_GW_new, P_GW, Si and Zr_sv_GW. Its charge has a uniform background, and its forces no correction for that. Each run began with a rough one in PBEsol, from neutral atoms, whose mismatch in charge can set off a BRMIX warning there. The form and spin that it starts from were the lowest at this charge in HSE06, in a search of many sites, shapes and spins in our DFT code, on an earlier build, in which this charge is stable for some Fermi levels. That leaves out states whose carrier spreads into the host's bands. Such a search misses a lower form in about 4% of cases. r²SCAN relaxed that start, and moved each light atom (P#2 and O#1) by ±0.02 Å along three axes. The other force constants began as the perfect supercell's in r²SCAN, with guessed springs for new bonds. Those that a local mode needs were then calculated, by further moves along it, until at least 95% of it lay along calculated moves. That analysis is by our own code. To compare methods, the screened hybrid HSE06 and the GGAs PBEsol and RPBE were each set to relax the defect in that cell, and to move it there along the highest of those modes, up to three (only the highest of a degenerate set), allowing for a small change in their shape. All keep that one lattice. Each method's own would change its values. There is no dispersion term, spin–orbit coupling, temperature or zero-point expansion of the lattice.", "lab_check": "For modes of heavier atoms, r²SCAN passed a check against 45 measured lines in semiconductors, with none in an oxide. It found no mode for one. Its harmonic values of the rest were 2.0% off on average and 9% at worst, and its changes between defects in one host were 8% off, with the right sign in 269 of the 270 that were over 3%. HSE06 was about 2% off, and PBEsol and RPBE 3 to 4% too low. Over both H and heavier atoms, 45 isotope shifts were 4.6% off. Most of the measured lines were read in abstracts, reviews and tables, and no mode in a gap of the host's bands was among them.", "known_error": "In 95 defects in oxides, nitrides and other crystals with wide gaps, a cell of about twice this size changed local modes by 0.5% on average and 2.6% at most, but for one that relaxed otherwise. A 2×2×2 k-mesh changed those of about 120 defects by 0.2% on average and 3% at most. Harder PAW files at 950 eV changed 115 defects' modes by 0.5% on average and 7% at most. Moving every atom changed three defects' by at most 0.2%. A mode near a band's edge can count as local in one cell and not in another, and one can be missed if it's weakly localised, above all in a gap, or if it lies mostly on a displaced neighbour. Under 1,000 cm⁻¹ HSE06's values, which come from its forces, are now and then rough. ", "definitions": "A local mode here lies outside the perfect crystal's phonon bands (over 1% above their top, or in a gap and 2.5% clear of them), and has at least 30% of its kinetic energy on the light atoms and their neighbours. The defect's other atoms may have modes of their own, which are given apart, and only where they were calculated and lie over 2% above the bands. The point group is that of the atoms within about 3 Å of the defect, to 0.05 Å. Modes that it makes degenerate are given as one, at their mean, since the cell's shape and its k-points can split them, and can lower the point group too. Wavenumbers are harmonic unless they're called anharmonic, and are for each element's commonest isotope. Whether a mode shows in infrared absorption or Raman scattering isn't calculated. A light atom's force constants and own wavenumbers are with every other atom held, along its three principal axes, and aren't lines of a spectrum. Its quartiles are those of the wavenumbers among which its kinetic energy along that axis is shared once all atoms move. Inside the host's bands these are rough, since they rest mostly on the perfect crystal's force constants, and are no sharp lines. A small v is a vacancy.", "structure_in_r²SCAN": {"shape": "One P lies on a 4-fold site of Si, with 4 O at 1.50 to 1.57 Å. An 8-fold site of Zr is empty, 2.97 Å from the P. Of the host's other atoms, these have drawn together: O–O from 2.85 to 1.48 Å.", "point_group": "C1", "atoms_Å": {"O#1": "0.000 0.000 0.000", "P#2": "1.054 0.595 -4.882", "O#3": "0.669 -0.948 -0.926", "O#4": "1.051 1.849 -4.066", "O#5": "1.062 -0.655 -4.022", "O#6": "-0.129 0.578 -5.916", "O#7": "2.226 0.583 -5.932", "Si#8": "1.192 0.530 1.106", "Zr#9": "-2.252 0.605 -0.502", "Si#10": "0.950 -2.491 -0.280"}, "largest_force_left_eV/Å": 0.006}, "electrons_in_r²SCAN": {"net_spin_μB": 0, "least_gap_within_one_spin_at_the_k_point_eV": 3.63, "energies_of_other_net_spins_above_it_unrelaxed_eV": {"2 μB": 3.26}}, "top_of_the_host's_phonon_bands_in_r²SCAN": "1104 cm⁻¹, from the force constants of a perfect cell of 180 sites. Those lack the long-range field of the longest longitudinal optical waves, which may lie higher, or in a gap. Without that field a gap among the optical bands can also close, and a mode in it then isn't listed.", "local_modes": [{"r²SCAN_wavenumber_cm⁻¹": 1183, "degeneracy": 1, "lies": "7% above the host's phonon bands", "motion": "It mainly stretches O#4–P#2.", "shares_of_its_kinetic_energy": {"O#4": 0.5, "P#2": 0.31, "O#5": 0.02}, "moves_for_a_longest_of_1": {"P#2": "0.00 -0.52 -0.23", "O#4": "0.00 0.85 0.53", "O#5": "0.00 0.18 -0.12", "Si#8": "-0.09 -0.01 0.08"}, "changes_of_bonds_with_those_moves": {"P#2–O#4": 1.56, "P#2–O#5": -0.51, "P#2–O#6": -0.18, "P#2–O#7": -0.19}, "direction_of_P#2's_move": "66° from the c axis", "isotopes_in_r²SCAN": [{"change": "¹⁸O in place of ¹⁶O at O#4", "wavenumber_cm⁻¹": 1152, "shift_cm⁻¹": -30.9}], "by_method_cm⁻¹": {"r²SCAN": 1183, "HSE06": 1190, "PBEsol": 1157, "RPBE": 1160, "r²SCAN with harder PAW files at 950 eV": 1189}, "methods'_range_as_%_of_their_mean": 2.8}, {"r²SCAN_wavenumber_cm⁻¹": 771, "degeneracy": 1, "lies": "in the gap between the host's phonon bands, from 676 to 869 cm⁻¹", "motion": "It mainly stretches Si#8–O#1.", "shares_of_its_kinetic_energy": {"O#1": 0.57, "Si#8": 0.26, "O#3": 0.08, "Si#10": 0.02}, "moves_for_a_longest_of_1": {"O#1": "-0.81 -0.13 -0.57", "O#3": "0.13 -0.32 0.13", "Si#8": "0.42 -0.01 0.28", "Si#10": "-0.01 0.14 -0.06"}, "changes_of_bonds_with_those_moves": {"O#1–O#3": 0.1, "O#1–Si#8": 1.45, "O#1–Zr#9": -0.85}, "direction_of_O#1's_move": "55° from the c axis", "isotopes_in_r²SCAN": [{"change": "¹⁸O in place of ¹⁶O at O#1", "wavenumber_cm⁻¹": 746, "shift_cm⁻¹": -24.8}, {"change": "³⁰Si in place of ²⁸Si at Si#8", "wavenumber_cm⁻¹": 764, "shift_cm⁻¹": -6.5}], "by_method_cm⁻¹": {"r²SCAN": 771, "HSE06": 777, "PBEsol": 749, "RPBE": 757, "r²SCAN with harder PAW files at 950 eV": 771}, "methods'_range_as_%_of_their_mean": 3.8}, {"r²SCAN_wavenumber_cm⁻¹": 718, "degeneracy": 1, "lies": "in the gap between the host's phonon bands, from 676 to 869 cm⁻¹", "shares_of_its_kinetic_energy": {"O#3": 0.38, "Si#10": 0.27, "O#1": 0.19, "Si#8": 0.02}, "moves_for_a_longest_of_1": {"O#1": "-0.51 0.36 0.34", "O#3": "0.20 0.36 -0.91", "Si#8": "0.17 0.01 0.07", "Si#10": "0.03 -0.53 0.36"}, "changes_of_bonds_with_those_moves": {"O#1–O#3": 1.1, "O#1–Si#8": 0.19, "O#1–Zr#9": -0.49}, "isotopes_in_r²SCAN": [{"change": "¹⁸O in place of ¹⁶O at O#1", "wavenumber_cm⁻¹": 710, "shift_cm⁻¹": -8.2}], "by_method_cm⁻¹": {"r²SCAN": 718, "HSE06": 732, "PBEsol": 705, "RPBE": 699, "r²SCAN with harder PAW files at 950 eV": 716}, "methods'_range_as_%_of_their_mean": 4.6}], "modes_above_the_bands_on_the_defect's_other_atoms": [{"r²SCAN_wavenumber_cm⁻¹": 1168, "atom_with_the_largest_share": "O (54%), 2.6 Å from the nearest light atom, with Si at 1.55 Å and Zr at 1.98 Å"}], "light_atoms_in_r²SCAN": [{"atom": "P#2", "neighbours_Å": {"O#4": 1.496, "O#5": 1.516, "O#6": 1.572, "O#7": 1.573}, "principal_axes": [{"axis": "0.00 0.97 0.24", "force_constant_eV/Å²": 75.7, "own_wavenumber_cm⁻¹": 815, "quartiles_cm⁻¹": [380, 570, 1180]}, {"axis": "-0.01 0.24 -0.97", "force_constant_eV/Å²": 63.4, "own_wavenumber_cm⁻¹": 746, "quartiles_cm⁻¹": [330, 650, 1000]}, {"axis": "1.00 0.01 -0.01", "force_constant_eV/Å²": 46.5, "own_wavenumber_cm⁻¹": 639, "quartiles_cm⁻¹": [330, 550, 890]}]}, {"atom": "O#1", "neighbours_Å": {"O#3": 1.484, "Si#8": 1.71, "Zr#9": 2.386}, "principal_axes": [{"axis": "-0.43 -0.43 -0.79", "force_constant_eV/Å²": 28.5, "own_wavenumber_cm⁻¹": 696, "quartiles_cm⁻¹": [450, 770, 770]}, {"axis": "0.86 -0.48 -0.20", "force_constant_eV/Å²": 21.9, "own_wavenumber_cm⁻¹": 610, "quartiles_cm⁻¹": [320, 560, 770]}, {"axis": "-0.29 -0.77 0.57", "force_constant_eV/Å²": 5.9, "own_wavenumber_cm⁻¹": 317, "quartiles_cm⁻¹": [240, 280, 350]}]}], "bonds_by_method_Å": {"mean from P#2 to O#4 and O#5": {"r²SCAN": 1.506, "HSE06": 1.506, "PBEsol": 1.517, "RPBE": 1.518, "r²SCAN with harder PAW files at 950 eV": 1.504}, "O#1–O#3": {"r²SCAN": 1.484, "HSE06": 1.447, "PBEsol": 1.473, "RPBE": 1.497, "r²SCAN with harder PAW files at 950 eV": 1.481}}, "host_crystal": {"primitive_cell_Å": ["3.3114 3.3114 2.9940", "-3.3114 -3.3114 2.9940", "3.3114 -3.3114 -2.9940"], "supercell_matrices": {"96 sites": [[2, 0, 0], [0, 2, 0], [0, 0, 2]]}}, "run_times": ["r²SCAN relaxation, force constants and local modes, in VASP, in the small cell (95 atoms): 8,647 s on 16 vCPUs (AMD EPYC).", "HSE06 relaxation and displacements, in VASP, in the small cell (95 atoms): 8,109 s on 32 vCPUs (Intel Xeon).", "PBEsol relaxation and displacements, in VASP, in the small cell (95 atoms): 1,183 s on 16 vCPUs (AMD EPYC).", "RPBE relaxation and displacements, in VASP, in the small cell (95 atoms): 714 s on 16 vCPUs (AMD EPYC).", "r²SCAN relaxation and displacements, in VASP, in the small cell, with harder PAW files at 950 eV (95 atoms): 10,727 s on 16 vCPUs (AMD EPYC).", "r²SCAN single point at another spin, in VASP, in the small cell (95 atoms): 220 s on 16 vCPUs (AMD EPYC)."]}